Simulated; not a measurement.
{"property": "binding of a point defect to a dislocation", "host": "Al", "host_structure": "fcc", "dislocation": "1/2⟨110⟩ edge dislocation", "burgers_vector": "1/2⟨110⟩, 2.84 Å long", "line": "⟨112⟩", "glide_plane": "{111}", "defect": "Cr in place of Al", "series": ["Substitutes for Al, and its vacancy, at the 1/2⟨110⟩ edge dislocation in Al, by defect", "Cr in place of Al at the dislocations of Al, by dislocation", "Substitutional Cr at the 1/2⟨110⟩ edge dislocation in fcc elements, by host"], "definition": "The defect's energy in the perfect crystal less that at its best place found at the core, each over the same cell without it, so that a positive value means attraction. The defect is defined by the atoms added and removed, and may take any shape.", "cell": "A periodic cell of 744 atoms, 9.8 Å long along the line, has two straight dislocations of opposite sign. Each lies 25 Å from the nearest other, and the cell was strained to cancel its mean normal stresses across the line, which leaves shear stresses of up to 0.4 GPa. Like dislocations repeat every 44 Å on a glide plane, which makes a split or spread core narrower than a lone one. One dislocation takes the defect.", "method": "Plane-wave PAW DFT in our DFT code, at 0 K, with no vibrations or spin–orbit coupling. Every run has a cutoff of 330 eV (the middle of its fade, and below the program's default for many elements) and Gaussian smearing of 0.25 eV. PBEsol relaxed the structures, at its own lattice. The values in r²SCAN and RPBE are single points on those, scaled to each one's own volume. Each supercell's energy follows our DFT code's search for lower electronic states, magnetic ones included. The reference is a perfect supercell of 288 atoms with the same length along the line. Forces are under 0.02 eV/Å, with the atoms over 11 Å across the line from the defect held, on a 1×1×2 k-mesh that is shifted by a quarter step. Half-shifted meshes of 2×2×7 and 3×3×7 in the two cells, run from the same moments with no new search, change PBEsol's binding by -0.05 eV, which is added to each method's value. They also decide between places within 0.08 eV.", "search": "At the core the learned potential PET-OMat made 45 relaxations, from unlike sites and from random leaps. DFT relaxed 6 structures: the lowest of those and some sites picked for their strain or bonding. The perfect crystal was searched likewise, with 1 in DFT.", "known_errors": "This kind of calculation narrowly missed its check against measurements. r²SCAN gave 9 of 13 bindings within a factor of 1.5 (median error 18%), while H in Al, N in Fe, O in Ta and Ag in Al were 36 to 70% too weak. Differences between like cases had 13 of 16 signs right, but a median error of 53%, where 50% was allowed. That covers only the hosts Al, Fe, Ni, Cu, Ag, Ta and W. In a test with embedded-atom potentials, this cell bound a vacancy 16% more strongly in Al and 26% more strongly in Cu than a cell over twice as wide. In 5 DFT repeats, a line at least half as long again changed the binding by 0.015 eV (3%) on average. In 11 random cases, a search twice as wide and from another seed changed none by over 0.03 eV (3%). On nine bindings in Al, Cu, Mo and W, eight of them in smaller cells, r²SCAN in VASP differed by 0.012 eV (2%) on average, and by at most 0.035 eV (9%). On 27 in Al, Nb and Ta it differed by 0.029 eV (4%) on average, and most for Fe, whose moments differed too: by 0.12 eV (14%) in Ta, and by 0.23 eV in Nb, where our DFT code found no binding. In 58 tests of r²SCAN, PBEsol and RPBE on small cells, these settings gave forces within 0.5% of those at 600 eV with the default cores.", "doubts": ["Some of these results are doubtful; see the notes after them."], "binding_energy_eV": {"PBEsol": 0.09, "r²SCAN": -0.01, "RPBE": 0.03}, "agreement": "At least one is within 0.03 eV of zero, so the sign is unsure. They span 0.10 eV, or 231% of their mean size.", "by_place": {"about": "PBEsol's binding at each unlike place that it relaxed, on the relaxations' mesh, plus the finer meshes' change of the best place's binding. So the other rows can be 0.1 eV off.", "columns": ["x from the core's middle (Å)", "y", "the clean site's volume (% over the crystal's)", "nearest atoms", "binding (eV)"], "rows": [[4.6, -1.1, -1.9, "11 Al at 2.58–2.80 Å", 0.09], [1.8, -1.1, -1.7, "11 Al at 2.58–2.78 Å", 0.05], [3.3, -3.4, -2.4, "12 Al at 2.65–2.80 Å", 0.04], [-0.8, -1.0, -1.4, "12 Al at 2.59–3.05 Å", 0.03], [3.4, -12.7, 0.0, "12 Al at 2.74–2.76 Å", 0.01, "between the dislocations"], [-2.4, 1.4, 8.0, "12 Al at 2.68–2.97 Å", -0.38]]}, "structures_in_PBEsol": {"about": "Of the main states. Atoms are given in Å from the guest, with z along the line, and at the core y normal to {111}. The crystal's nearest neighbours are 2.84 Å apart. A Löwdin charge depends on its basis, and suits only a comparison of the two places.", "clean_core": {"atoms_unlike_the_crystal's_by_common_neighbour_analysis_in_4.92_ang_of_line": {"hcp": 7, "other": 8}}, "at_the_core": {"ang_from_the_core's_middle": 4.7, "side": "the extra half-plane's (compressed)", "clean_site's_Voronoi_volume_percent_over_the_crystal's": -1.9, "nearest_atoms": "11 Al at 2.58–2.80 Å", "ang_off_its_site": 0.08, "host_atoms_that_moved_over_0.3_bonds": 0, "Lowdin_charge_e": 0.44, "moment_added_to_the_cell_muB": 0.8, "guest's_Hirshfeld_moment_muB": 0.83, "atoms": ["Cr 0.00 0.00 0.00", "Al -2.58 0.10 -0.08", "Al 2.59 0.26 0.10", "Al -1.30 0.11 2.30", "Al 1.30 0.18 -2.31", "Al 1.43 -2.12 -0.73", "Al 0.69 2.35 1.06", "Al -1.26 -2.24 -0.75", "Al -0.72 2.30 -1.25", "Al 0.08 -2.19 1.64", "Al -1.30 -0.04 -2.45", "Al 1.33 0.11 2.46", "Al -2.45 2.46 1.29", "Al 2.31 2.59 -1.45", "Al -2.66 -2.33 1.68", "Al 2.85 -2.15 1.75", "Al 0.09 -2.30 -3.27"]}, "in_the_perfect_crystal": {"nearest_atoms": "12 Al at 2.75–2.76 Å", "ang_off_its_site": 0.0, "host_atoms_that_moved_over_0.3_bonds": 0, "Lowdin_charge_e": 0.5, "moment_added_to_the_cell_muB": 1.3, "guest's_Hirshfeld_moment_muB": 1.4, "atoms": ["Cr 0.00 0.00 0.00", "Al 0.00 2.24 -1.59", "Al 0.00 -2.25 1.59", "Al 1.37 2.24 0.80", "Al -1.37 -2.25 -0.80", "Al -2.75 0.00 0.00", "Al 2.75 0.00 0.00", "Al 1.38 0.00 2.39", "Al -1.37 2.25 0.80", "Al -1.38 0.00 -2.39", "Al 1.37 -2.25 -0.80", "Al -1.37 0.00 2.40", "Al 1.37 0.00 -2.40", "Al -2.86 2.33 -1.65", "Al 2.86 -2.33 1.65", "Al -2.86 -2.33 1.65", "Al 2.86 2.33 -1.65", "Al 0.00 2.32 3.33", "Al 0.00 -2.32 -3.33"]}}, "notes_on_the_results": {"doubts": ["The defect's moment at the core is 2.4 μB in r²SCAN, but its structure was relaxed with 0.8."]}, "run_times": ["PBEsol relaxation of the host alone in the dipole's cell, with a search for lower electronic states, in our DFT code (744 atoms): 41 s on one H100.", "a search of a defect's sites and shapes, with the learned potential PET-OMat, 2 runs (288 to 744 atoms): 67 to 183 s each on 16 vCPUs (AMD EPYC).", "PBEsol relaxation of the defect in the dipole's cell, with a search for lower electronic states, in our DFT code, 6 runs (744 atoms): 68 to 107 s each on one H100.", "PBEsol single point of the host alone in the dipole's cell, on a finer mesh, in our DFT code (744 atoms): 31 s on one H100.", "PBEsol single point of the defect in the dipole's cell, on a finer mesh, in our DFT code, 3 runs (744 atoms): 139 to 303 s each on one H100.", "r²SCAN single point of the defect in the dipole's cell, with a search for lower electronic states, in our DFT code (744 atoms): 61 s on one H100.", "r²SCAN single point of the host alone in the dipole's cell, with a search for lower electronic states, in our DFT code (744 atoms): 47 s on one H100.", "RPBE single point of the defect in the dipole's cell, with a search for lower electronic states, in our DFT code (744 atoms): 54 s on one H100.", "RPBE single point of the host alone in the dipole's cell, with a search for lower electronic states, in our DFT code (744 atoms): 30 s on one H200.", "PBEsol relaxation of the host alone in the perfect supercell, with a search for lower electronic states, in our DFT code (288 atoms): 209 s on 8 vCPUs (AMD EPYC).", "PBEsol relaxation of the defect in the perfect supercell, with a search for lower electronic states, in our DFT code (288 atoms): 21 s on one H100.", "PBEsol single point of the host alone in the perfect supercell, on a finer mesh, in our DFT code (288 atoms): 161 s on 32 vCPUs (AMD EPYC).", "PBEsol single point of the defect in the perfect supercell, on a finer mesh, in our DFT code (288 atoms): 34 s on one H100.", "r²SCAN single point of the defect in the perfect supercell, with a search for lower electronic states, in our DFT code (288 atoms): 16 s on one H100.", "r²SCAN single point of the host alone in the perfect supercell, with a search for lower electronic states, in our DFT code (288 atoms): 309 s on 8 vCPUs (AMD EPYC).", "RPBE single point of the defect in the perfect supercell, with a search for lower electronic states, in our DFT code (288 atoms): 33 s on one H100.", "RPBE single point of the host alone in the perfect supercell, with a search for lower electronic states, in our DFT code (288 atoms): 231 s on 8 vCPUs (AMD EPYC)."]}